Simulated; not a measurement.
{"material": "amorphous Si₄₇Al₄₆Ti₇ oxynitride with 11% N", "family": "silicate, aluminate and oxynitride glasses", "design": {"Al": 46, "Mg": 0, "Sr": 0, "La": 0, "Y": 0, "Sc": 0, "Ta": 0, "Ti": 7, "nitrogen": 11}, "nominal_atomic_percent": {"Si": 17.55, "Al": 17.18, "Ti": 2.61, "O": 55.76, "N": 6.89}, "method": "One small cell of this glass, which a learned potential quenched from the melt. r²SCAN in the DFT code relaxed the atoms without spin, in a cell whose volume the potential had set, and HSE06 was run on the result. A gap lies between a cell's highest filled and lowest empty levels at Γ, so tail and defect states count. The formation energy is from the elements' crystals and O₂ and N₂ molecules, with no correction. The quench is many orders of magnitude faster than any real melt's, and the glass has no hydrogen or pores, so a deposited film may be denser or lighter. This composition may crystallise, unmix or lose nitrogen when it is really melted.", "check_against_measurements": "None of these values has been checked against measurements.", "atoms_in_the_cell": {"Al": 13, "N": 5, "O": 44, "Si": 14, "Ti": 2}, "shows_crystalline_order": false, "formation_energy_ev_per_atom": -2.78, "r2scan_gap_ev": 1.895, "hse06_gap_ev": 3.118, "relaxation": {"converged": true, "steps": 17, "energy_change_ev": -0.212, "largest_force_left_ev_per_angstrom": 0.044}, "structure_from_the_learned_potential": {"cubic_cell_side_angstrom": 10.041, "positions_angstrom": {"Al": [[5.245, 1.704, 6.7], [5.608, 0.359, 9.191], [9.367, 7.265, 5.118], [1.854, 6.951, 2.74], [5.582, 9.698, 3.697], [9.607, 3.331, 0.162], [7.502, 9.656, 1.619], [4.456, 2.142, 1.761], [2.969, 5.259, 8.691], [7.276, 2.121, 4.131], [8.081, 0.279, 5.839], [1.145, 8.0, 7.823], [7.534, 5.764, 9.677]], "N": [[9.298, 9.296, 1.857], [4.885, 8.639, 5.158], [2.233, 5.178, 2.642], [9.831, 8.541, 9.078], [5.808, 6.356, 3.712]], "O": [[1.055, 2.166, 6.314], [2.557, 8.736, 7.007], [8.113, 2.474, 0.232], [4.37, 0.855, 3.1], [8.311, 6.089, 4.586], [4.626, 3.293, 6.349], [4.535, 6.363, 1.409], [1.703, 6.47, 8.494], [2.712, 1.553, 8.388], [3.26, 7.57, 3.526], [9.426, 4.173, 6.641], [7.064, 3.794, 3.955], [3.085, 4.593, 0.185], [8.018, 9.505, 7.319], [3.921, 5.87, 5.505], [0.48, 7.587, 3.786], [6.134, 8.568, 2.294], [0.301, 3.88, 4.269], [3.581, 0.846, 5.725], [1.455, 0.013, 0.201], [6.384, 5.208, 6.08], [4.095, 9.895, 9.887], [0.058, 6.994, 6.692], [6.525, 4.353, 9.426], [6.464, 1.108, 5.437], [5.716, 1.803, 0.548], [9.243, 5.011, 9.394], [7.165, 9.544, 9.826], [4.472, 5.471, 7.939], [0.315, 3.432, 1.7], [4.611, 3.791, 2.22], [1.325, 7.706, 1.279], [7.532, 7.16, 8.629], [1.181, 0.082, 3.765], [8.8, 1.865, 5.168], [7.211, 6.394, 1.244], [1.869, 4.152, 7.754], [8.885, 9.09, 4.735], [7.044, 0.722, 3.019], [0.333, 2.487, 8.904], [6.264, 1.903, 8.264], [2.28, 2.631, 3.506], [5.016, 10.033, 7.478], [2.945, 1.901, 1.0]], "Si": [[9.92, 3.053, 5.567], [8.168, 8.642, 8.687], [6.914, 5.318, 4.533], [9.98, 9.139, 3.404], [2.791, 0.806, 9.9], [1.265, 3.822, 2.928], [3.642, 4.958, 1.638], [5.937, 6.863, 2.095], [6.691, 2.787, 9.631], [0.437, 8.856, 0.596], [4.432, 7.079, 4.518], [1.528, 2.531, 7.862], [4.839, 4.898, 6.495], [3.934, 9.37, 6.403]], "Ti": [[2.718, 1.043, 4.07], [0.2, 5.336, 7.813]]}}, "structure_relaxed_by_dft": {"cubic_cell_side_angstrom": 10.041, "positions_angstrom": {"Al": [[5.514, 1.844, 6.713], [5.581, 0.402, 9.111], [9.412, 7.24, 5.114], [1.897, 6.954, 2.729], [5.642, 9.713, 3.71], [9.573, 3.358, 0.334], [7.482, 9.619, 1.549], [4.511, 2.149, 1.758], [2.94, 5.242, 8.746], [7.372, 2.155, 4.044], [8.157, 0.288, 5.792], [1.193, 7.989, 7.809], [7.492, 5.781, 9.652]], "N": [[9.239, 9.176, 1.776], [4.943, 8.659, 5.17], [2.282, 5.184, 2.684], [9.83, 8.504, 9.032], [5.801, 6.364, 3.693]], "O": [[0.949, 2.137, 6.53], [2.615, 8.712, 7.038], [8.046, 2.546, 0.464], [4.533, 0.905, 3.086], [8.322, 6.095, 4.585], [4.672, 3.289, 6.331], [4.506, 6.367, 1.395], [1.673, 6.455, 8.534], [2.667, 1.634, 8.586], [3.272, 7.646, 3.53], [9.391, 4.176, 6.75], [7.114, 3.822, 3.931], [3.086, 4.514, 0.219], [8.027, 9.487, 7.255], [3.918, 5.901, 5.491], [0.491, 7.565, 3.758], [6.115, 8.587, 2.27], [0.396, 3.965, 4.436], [3.206, 0.66, 5.414], [1.445, 9.971, 0.199], [6.363, 5.221, 6.058], [4.107, 9.836, 9.807], [0.1, 7.003, 6.686], [6.527, 4.354, 9.373], [6.56, 1.151, 5.38], [5.622, 1.832, 0.408], [9.223, 5.022, 9.472], [7.142, 9.533, 9.748], [4.411, 5.413, 7.926], [0.288, 3.457, 1.872], [4.655, 3.793, 2.195], [1.327, 7.638, 1.246], [7.536, 7.143, 8.553], [1.108, 0.07, 3.503], [8.872, 1.893, 5.14], [7.17, 6.43, 1.199], [1.743, 4.148, 7.899], [8.907, 9.081, 4.689], [7.132, 0.725, 2.966], [0.249, 2.446, 9.107], [6.481, 1.9, 8.245], [2.3, 2.661, 3.597], [4.872, 0.269, 7.338], [2.935, 1.658, 1.244]], "Si": [[9.956, 3.071, 5.677], [8.176, 8.624, 8.627], [6.914, 5.338, 4.525], [9.942, 9.077, 3.313], [2.796, 0.72, 9.98], [1.299, 3.867, 3.047], [3.659, 4.947, 1.653], [5.908, 6.875, 2.075], [6.725, 2.808, 9.649], [0.418, 8.774, 0.562], [4.441, 7.11, 4.517], [1.424, 2.518, 8.058], [4.818, 4.916, 6.472], [3.855, 9.459, 6.285]], "Ti": [[2.689, 0.973, 3.71], [0.154, 5.365, 7.899]]}}, "run_times": ["a learned potential's quench at 7 K/ps in LAMMPS, 4 melts to a run, 4 runs (399 atoms): 3,558 to 4,199 s each on 4 vCPUs (AMD EPYC).", "a learned potential's quench of 6 small cells in LAMMPS (80 atoms): 260 s on 4 vCPUs (AMD EPYC).", "r²SCAN relaxation, 6 runs (78 to 80 atoms): 36 to 132 s each on 16 vCPUs (Intel Xeon).", "r²SCAN single point, 6 runs (78 to 80 atoms): 8 to 12 s each on 16 vCPUs (Intel Xeon).", "HSE06 single point, 6 runs (78 to 80 atoms): 23 to 40 s each on 16 vCPUs (Intel Xeon)."]}